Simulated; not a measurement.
{"formula": "Cu6WSiS8", "space_group": "P6_3mc", "property": "effective masses", "method": {"name": "r²SCAN without spin–orbit coupling or phonons, as the bare bands' conductivity masses, averaged over each edge's carriers at 300 K", "program": "The DFT code and BoltzTraP2 26.3.1"}, "notes": ["A carrier's mass is the harmonic mean over directions.", "The distance to the next band is the least at one k-point, among the states within 0.1 eV of the edge.", "Spin–orbit coupling on its heavy atoms can change the masses markedly.", "Spin–orbit coupling splits a degenerate valence top, and can make the holes' density-of-states mass lighter.", "The calculated cell is nearly 4 copies of a smaller one. That folds the bands, so the next band can be the same one, brought from another wavevector.", "The remaining notes are on the crystal's structure and ground state.", "r²SCAN puts Cu's and Ag's filled d levels too high, so such a compound's gap is typically 0.6 to 1.1 eV too narrow, and can close."], "caution": "Some of these results are doubtful; see the notes after them.", "values": {"electron_mass_mₑ": 6.7, "electron_masses_by_direction_mₑ": {"in the ab plane": 6.4, "along c": 7.6}, "electron_density_of_states_mass_mₑ": 12, "effective_density_of_conduction_states_at_300_K_per_cm3": 9.9e+20, "distance_to_the_next_conduction_band_eV": 0.0, "hole_mass_mₑ": 1.8, "hole_masses_by_direction_mₑ": {"in the ab plane": 2.1, "along c": 1.3}, "hole_density_of_states_mass_mₑ": 3.6, "effective_density_of_valence_states_at_300_K_per_cm3": 1.7e+20, "distance_to_the_next_valence_band_eV": 0.0}, "structure": {"cell": {"a": 7.459, "c": 12.28}, "sites": [["Cu", "6c", 0.1599, 0.8401, 0], ["Cu", "6c", 0.4962, 0.5038, 0.2494], ["W", "2b", "1/3", "2/3", 0.8773], ["Si", "2a", 0, 0, 0.246], ["S", "2a", 0, 0, 0.4205], ["S", "2b", "1/3", "2/3", 0.6939], ["S", "6c", 0.1581, 0.8419, 0.1864], ["S", "6c", 0.4982, 0.5018, 0.9377]], "relaxed_in": "r²SCAN", "starting_structure": "a guess, made by putting other elements into another crystal's structure, and relaxing or resizing it with learned potentials"}, "ground_state": {"method": "r²SCAN", "program": "dft", "energy_above_hull_meV_per_atom": 0, "magnetic_order": "none"}, "notes_on_the_results": {"notes": ["Two bands meet at the valence top, to within 5 meV."], "on_the_method": {"known_error": "We have no test on bands as narrow as its electrons', whose masses depend strongly on the functional, and whose real carriers often hop as small polarons, while in our tests the holes' masses of nine semiconductors were 13% off HSE06's."}}, "run_times": {"this_property": ["r²SCAN single point with band energies, 5 runs (32 atoms, 18 k-points): from 18 s (bands at 21 k-points) to 3.9 min (bands at 320 k-points) on 16 vCPUs (AMD EPYC), summing to 10 min.", "r²SCAN single point with band energies (32 atoms, 18 k-points, bands at 1 k-point): 27 s on 4 vCPUs (AMD EPYC).", "BoltzTraP2, band interpolation and Boltzmann transport (32 atoms, 16 bands, 178 irreducible k-points): 5 s on 4 vCPUs (Intel Xeon).", "Together these used 2.7 vCPU-hours."]}}